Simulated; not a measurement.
{"series": "Adsorption of HCl on α-Al₂O₃(0001)", "what_changes": "how the surface is ended", "about": "These values are gathered from the members' own records, and the series may have further members that aren't given here. A pair of members is compared in the methods that have both. The methods disagree on it if two put it in opposite orders, each by more than any stated margin, and it's otherwise too close to tell if one is within that margin. Signs are counted likewise. A percentage is null where the mean size is within the margin. Agreement between methods doesn't show that they're right.", "quantities": [{"quantity": "adsorption energy, in eV", "methods_and_checks": ["Plane-wave PAW DFT, with one adsorbate in a periodic slab's cell. A learned potential proposed the poses, r²SCAN+rVV10 relaxed the best, and the other functionals took its lowest structure, which they relaxed again on metals and left as it was elsewhere, so another form may be lower in them. Each value is for the lowest structure found in which the adsorbate stays whole, counted from the clean slab and the free adsorbate, and is negative for binding. A member that reacted in every start, or in effect in its lowest structure, is missing. Reactions weren't searched for and no barrier was calculated, so a member with no remark on a lower product may be only metastable too. Members can also differ in their cell, as each one's coverage shows, and unlike surfaces in their slab's thickness and in how fully they're ended."], "members": [{"member": "chlorinated α-Al₂O₃(0001), with 5.1 terminal Cl and 5.1 bridging OH per nm²", "note": "0.7 per nm²; hydrogen-bonded; its class is unchecked against measurements", "r²SCAN+rVV10": -0.19, "rev-vdW-DF2": -0.17, "RPBE-D3": -0.08, "HSE06-D3": -0.21, "ωB97M-V": -0.15}, {"member": "fluorinated α-Al₂O₃(0001), with 15.3 bridging F per nm²", "note": "0.7 per nm²; no bond to the surface; its class is unchecked against measurements", "r²SCAN+rVV10": -0.15, "rev-vdW-DF2": -0.13, "RPBE-D3": -0.17, "HSE06-D3": -0.18, "ωB97M-V": -0.15}, {"member": "fluorinated α-Al₂O₃(0001), with 5.1 terminal F and 5.1 bridging F per nm²", "note": "0.7 per nm²; Cl bonded to the surface's Al at 2.49 Å, hydrogen-bonded; its class is unchecked against measurements", "r²SCAN+rVV10": -0.45, "rev-vdW-DF2": -0.34, "RPBE-D3": -0.21, "HSE06-D3": -0.39, "ωB97M-V": -0.37}, {"member": "hydroxylated α-Al₂O₃(0001), with 15.3 bridging OH per nm²", "note": "0.7 per nm²; hydrogen-bonded; the search also met a lower product of a reaction, at -1.04 eV in r²SCAN+rVV10; its class is unchecked against measurements", "r²SCAN+rVV10": -0.5, "rev-vdW-DF2": -0.45, "RPBE-D3": -0.46, "HSE06-D3": -0.51, "ωB97M-V": -0.38}, {"member": "hydroxylated α-Al₂O₃(0001), with 5.1 terminal OH and 5.1 bridging OH per nm²", "note": "0.7 per nm²; no bond to the surface; the search also met a lower product of a reaction, at -1.20 eV in r²SCAN+rVV10; its class is unchecked against measurements", "r²SCAN+rVV10": -0.23, "rev-vdW-DF2": -0.18, "RPBE-D3": -0.2, "HSE06-D3": -0.23, "ωB97M-V": -0.22}], "agreement": {"margin": 0.05, "all methods": {"on_each_member's_sign": {"agree": 5, "disagree": 0}, "on_each_pair's_order": {"agree": 4, "disagree": 0, "too_close_to_tell": 6}}, "rev-vdW-DF2 against r²SCAN+rVV10": {"on_each_member's_sign": {"agree": 5, "disagree": 0}, "on_each_pair's_order": {"agree": 6, "disagree": 0, "too_close_to_tell": 4}, "mean_difference": 0.05, "mean_absolute_difference_as_percent_of_the_mean_size": 16.4, "mean_absolute_difference_in_changes_between_members_as_percent_of_their_mean_size": 21.9}, "RPBE-D3 against r²SCAN+rVV10": {"on_each_member's_sign": {"agree": 5, "disagree": 0}, "on_each_pair's_order": {"agree": 4, "disagree": 0, "too_close_to_tell": 6}, "mean_difference": 0.08, "mean_absolute_difference_as_percent_of_the_mean_size": 28.9, "mean_absolute_difference_in_changes_between_members_as_percent_of_their_mean_size": 62.5}, "HSE06-D3 against r²SCAN+rVV10": {"on_each_member's_sign": {"agree": 5, "disagree": 0}, "on_each_pair's_order": {"agree": 6, "disagree": 0, "too_close_to_tell": 4}, "mean_difference": 0.0, "mean_absolute_difference_as_percent_of_the_mean_size": 7.9, "mean_absolute_difference_in_changes_between_members_as_percent_of_their_mean_size": 20.8}, "ωB97M-V against r²SCAN+rVV10": {"on_each_member's_sign": {"agree": 5, "disagree": 0}, "on_each_pair's_order": {"agree": 7, "disagree": 0, "too_close_to_tell": 3}, "mean_difference": 0.05, "mean_absolute_difference_as_percent_of_the_mean_size": 16.4, "mean_absolute_difference_in_changes_between_members_as_percent_of_their_mean_size": 32.3}}}]}